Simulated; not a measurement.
{"material": "Hf0.5Zr0.5O2 with Si on 12.5% of the cation sites, as a (111) film at -2% biaxial strain", "wanted": "its polar phase's reversal", "method": "Plane-wave PAW r²SCAN+rVV10 relaxations, in a cell of 96 sites, from starts that the learned potential PET-MAD proposed.", "no_result": "No stress-free polar phase was found for this composition, so there was no plane from which to strain a film.", "run_times": ["one phase's search with PET-MAD, and its r²SCAN+rVV10 relaxations, 5 runs (96 atoms): 491 to 723 s each on 4 vCPUs (AMD EPYC).", "one phase's search with PET-MAD, and its r²SCAN+rVV10 relaxations, 5 runs (96 atoms): 288 to 682 s each on 8 vCPUs (AMD EPYC)."]}